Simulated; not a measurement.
{"material": "P6₃mc BeO(11-20) on F-43m BP(110)", "family": "junctions of semiconductors and insulators", "design": {"substrate": "BP", "film": "BeO", "fit": 1}, "method": "One abrupt interface between two stoichiometric slabs in vacuum, at 0 K, with the film strained to the substrate. Indices are on the axes of each space group's standard setting. Each crystal was relaxed beforehand in r²SCAN+rVV10 in VASP. The learned potential PET-MAD ranked its faces and endings, and with D3 chose the arrangement, and but for magnetic metals and some other magnets set the film's thinning and inner displacements and each slab's far face, which DFT holds as they are. r²SCAN+rVV10 in our DFT code (PAW, 480 eV, dipole correction) relaxed up to 6 Å on each side of the interface, and the same atoms of each slab alone, for up to three pairs of endings. The values are those of the pair with the highest work of separation less the cost of its two cuts, which is the potential's less what the bare slabs gain in DFT. Band edges are those of the unstrained bulk crystals in HSE06, plus any spin–orbit shift from r²SCAN in VASP, lined up by the atoms' potentials in each slab's middle, and followed to the interface along any field there.", "check_against_measurements": {"summary": "The valence offsets were compared with published measurements on 103 pairs, whatever face was measured, and the conduction offsets on 40, many of them derived from measured gaps. They were 0.91 and 0.93 eV off (root mean square). Half of the valence offsets were within 0.38 eV, but 19 missed by over 1 eV, and the worst by 3.9 eV. Sorted afterwards, those with a face that is said to be made neutral by a partly filled plane, or with a warning of a field, did no better than predicting no change, and those with a gap of over 6 eV were about 1.2 eV off. The work and the dipole are unchecked. About a fifth of the library was added after this comparison: most of its magnets, ordered alloys and semimetals, every crystal of over 24 atoms, and those with Pr, Nd or a noble gas.", "properties": {"valence offset": {"bar": "missed, with a mean error in a change of 0.92 eV, against a bar of 0.35 and 1.76 for predicting no change", "least_change_taken_as_resolved": "0.95 eV"}, "conduction offset": {"bar": "missed, with a mean error in a change of 0.70 eV, against a bar of 0.35 and 1.42 for predicting no change", "least_change_taken_as_resolved": "0.95 eV"}}}, "known_limit": "Our DFT code often warns that a k-mesh, which is shifted off Γ, lacks the crystal's symmetry. For 107 bulk crystals with that warning, the HSE06 gaps were within 0.1 eV of VASP's. Its effect on the slabs is untested.", "warnings": ["Nothing tests how far the two crystals would react in time, or whether this interface could be grown. Other faces, endings or oxygen contents can give very different values."], "substrate": {"formula": "BP", "space_group": "F-43m", "lattice_lengths_A": [4.527, 4.527, 4.527], "face": "(110)", "cells_in_the_ending": 1, "outer_planes_before_relaxing": "BP, BP at 1.6 Å", "on_the_relaxed_bare_face": "each element's outermost atom lies at a depth of 0.0 Å for P and 0.5 Å for B", "hse06_gap_eV": 1.95, "r2scan_rvv10_gap_without_spin_orbit_coupling_eV": 1.38, "spin_orbit_coupling_included": false, "bare_ionisation_energy_eV": 6.09, "bare_electron_affinity_eV": 4.14}, "film": {"formula": "BeO", "space_group": "P6_3mc", "lattice_lengths_A": [2.689, 2.689, 4.366], "face": "(11-20)", "cells_in_the_ending": 1, "outer_planes_before_relaxing": "Be₂O₂, Be₂O₂ at 1.3 Å, Be₂O₂ at 2.7 Å", "on_the_relaxed_bare_face": "each element's outermost atom lies at a depth of 0.0 Å for O and 0.2 Å for Be", "note": "The lattice lengths are the unstrained crystal's, and the bare levels the strained film's.", "hse06_gap_eV": 9.59, "r2scan_rvv10_gap_without_spin_orbit_coupling_eV": 8.51, "spin_orbit_coupling_included": false, "bare_ionisation_energy_eV": 8.66, "bare_electron_affinity_eV": -0.93}, "fit": "2 cells of BeO(11-20) on 3 of BP(110), with [0001] along [001], in 43.5 Å² and 180 atoms; the film is strained by +3.7% and +3.1% in the plane and −1.1% along its normal", "values": {"valence_offset_eV": -4.06, "conduction_offset_eV": 3.58, "work_of_separation_J_per_m2": 0.06, "shortest_distance_across_A": 1.54, "interface_dipole_eV": -1.49, "alignment": "straddling (type I), with the lower conduction edge in BP and the higher valence edge in BP"}, "standard_errors": {}, "definitions": {"valence_offset_eV": "The film's valence edge less the substrate's.", "conduction_offset_eV": "The film's conduction edge less the substrate's.", "work_of_separation_J_per_m2": "The energy to part the interface into two relaxed slabs, with the film still strained.", "shortest_distance_across_A": "The shortest distance between an atom of the substrate and one of the film.", "interface_dipole_eV": "How far joining raises the film's levels against the substrate's, from where a common vacuum level puts them."}, "search": ["the learned potential PET-MAD, with D3's dispersion, relaxed 32 placings, and has a work of separation of 0.30 J/m² for this one", "BP ends, before relaxing and in one cell of its face, in BP, BP at 1.6 Å", "BeO ends, before relaxing and in one cell of its face, in Be₂O₂, Be₂O₂ at 1.3 Å, Be₂O₂ at 2.7 Å"], "other_endings": [], "bonding": "shortest distance across 1.54 Å (O–B, the film's atom first); contacts within 1.17 times their covalent radii and 0.7 Å of both atoms' shortest: O–B 2.3 per nm² at 1.54 Å", "structure": {"cell_A": [[0.0, 4.527, 0.0], [-9.603, 0.0, 0.0], [0.0, 0.0, 51.2]], "symbols": "B P B P B P B P B P B P B P B P B P B P B P B P B P B P B P B P B P B P B P B P B P B P B P B P B P B P B P B P B P B P B P B P B P B P B P B P B P B P B P B P B P B P Be Be O O Be Be O O Be Be O O Be Be O O Be Be O O Be Be O O Be Be O O Be Be O O Be Be O O Be Be O O Be Be O O Be Be O O Be Be O O Be Be O O Be Be O O Be Be O O Be Be O O Be Be O O Be Be O O Be Be O O Be Be O O Be Be O O Be Be O O Be Be O O", "substrate_atoms": 84, "positions_from_the_learned_potential_A": [[-4.8, 2.03, 7.25], [-6.4, 1.09, 6.78], [-6.4, 0.0, 8.49], [-4.8, 3.43, 8.52], [-4.8, 2.26, 10.13], [-6.4, 1.13, 10.11], [-6.4, 0.0, 11.72], [-4.8, 3.4, 11.72], [-4.8, 2.26, 13.32], [-6.4, 1.13, 13.32], [-6.4, 0.0, 14.92], [-4.8, 3.4, 14.92], [-4.8, 2.26, 16.52], [-6.4, 1.13, 16.52], [-6.4, 0.0, 18.12], [-4.8, 3.4, 18.12], [-4.8, 2.26, 19.72], [-6.4, 1.13, 19.72], [-6.4, 0.0, 21.32], [-4.8, 3.4, 21.32], [-4.81, 2.27, 22.93], [-6.4, 1.13, 22.94], [-6.39, 0.0, 24.56], [-4.8, 3.39, 24.54], [-4.8, 2.28, 26.17], [-6.38, 1.16, 26.18], [-6.38, 0.08, 27.82], [-4.85, 3.33, 27.89], [-1.6, 2.03, 7.25], [-3.2, 1.09, 6.78], [-3.2, 0.0, 8.49], [-1.6, 3.43, 8.52], [-1.6, 2.26, 10.13], [-3.2, 1.13, 10.11], [-3.2, 0.0, 11.72], [-1.6, 3.4, 11.72], [-1.6, 2.26, 13.32], [-3.2, 1.13, 13.32], [-3.2, 0.0, 14.92], [-1.6, 3.4, 14.92], [-1.6, 2.26, 16.52], [-3.2, 1.13, 16.52], [-3.2, 0.0, 18.12], [-1.6, 3.4, 18.12], [-1.6, 2.26, 19.72], [-3.2, 1.13, 19.72], [-3.2, 0.0, 21.32], [-1.6, 3.4, 21.32], [-1.61, 2.26, 22.91], [-3.21, 1.14, 22.92], [-3.21, 4.53, 24.52], [-1.62, 3.39, 24.5], [-1.62, 2.25, 26.09], [-3.22, 1.12, 26.15], [-3.2, 4.23, 27.47], [-1.54, 3.29, 27.77], [-8.0, 2.03, 7.25], [-9.6, 1.09, 6.78], [-9.6, 0.0, 8.49], [-8.0, 3.43, 8.52], [-8.0, 2.26, 10.13], [-9.6, 1.13, 10.11], [0.0, 0.0, 11.72], [-8.0, 3.4, 11.72], [-8.0, 2.26, 13.32], [0.0, 1.13, 13.32], [0.0, 0.0, 14.92], [-8.0, 3.4, 14.92], [-8.0, 2.26, 16.52], [0.0, 1.13, 16.52], [0.0, 0.0, 18.12], [-8.0, 3.4, 18.12], [-8.0, 2.26, 19.72], [0.0, 1.13, 19.72], [0.0, 0.0, 21.32], [-8.0, 3.4, 21.32], [-8.0, 2.26, 22.91], [-9.6, 1.14, 22.91], [-9.6, 4.52, 24.5], [-8.0, 3.4, 24.5], [-7.99, 2.25, 26.09], [-0.01, 1.19, 26.08], [-0.03, 4.34, 27.35], [-8.01, 3.52, 27.53], [-3.82, 1.99, 44.26], [-0.24, 4.25, 44.25], [-3.7, 0.47, 44.42], [-0.36, 2.73, 44.42], [-1.25, 2.12, 43.22], [-2.82, 4.38, 43.22], [-1.25, 0.41, 43.19], [-2.82, 2.67, 43.19], [-3.64, 2.11, 41.81], [-0.43, 4.37, 41.81], [-3.64, 0.41, 41.83], [-0.42, 2.67, 41.83], [-1.23, 2.11, 40.51], [-2.83, 4.38, 40.51], [-1.25, 0.41, 40.51], [-2.82, 2.67, 40.51], [-3.63, 2.11, 39.18], [-0.43, 4.38, 39.18], [-3.65, 0.41, 39.18], [-0.42, 2.67, 39.18], [-1.23, 2.11, 37.85], [-2.83, 4.38, 37.85], [-1.25, 0.41, 37.85], [-2.82, 2.67, 37.85], [-3.63, 2.11, 36.52], [-0.43, 4.38, 36.52], [-3.65, 0.41, 36.52], [-0.42, 2.67, 36.52], [-1.23, 2.11, 35.19], [-2.83, 4.38, 35.19], [-1.25, 0.41, 35.19], [-2.82, 2.67, 35.19], [-3.63, 2.11, 33.89], [-0.42, 4.38, 33.88], [-3.66, 0.41, 33.87], [-0.41, 2.68, 33.85], [-1.22, 2.13, 32.53], [-2.78, 4.36, 32.62], [-1.23, 0.43, 32.55], [-2.82, 2.67, 32.59], [-3.63, 2.09, 31.23], [-0.43, 4.43, 31.16], [-3.68, 0.4, 31.22], [-0.39, 2.74, 31.14], [-1.4, 2.09, 29.96], [-2.66, 4.27, 30.18], [-1.34, 0.52, 29.98], [-2.81, 2.74, 30.09], [-8.62, 1.99, 44.26], [-5.05, 4.25, 44.25], [-8.5, 0.47, 44.42], [-5.17, 2.73, 44.42], [-6.05, 2.12, 43.22], [-7.62, 4.38, 43.22], [-6.05, 0.41, 43.19], [-7.62, 2.67, 43.19], [-8.44, 2.11, 41.81], [-5.23, 4.37, 41.81], [-8.44, 0.41, 41.83], [-5.23, 2.67, 41.83], [-6.03, 2.11, 40.51], [-7.63, 4.38, 40.51], [-6.05, 0.41, 40.51], [-7.62, 2.67, 40.51], [-8.43, 2.11, 39.18], [-5.23, 4.38, 39.18], [-8.45, 0.41, 39.18], [-5.22, 2.67, 39.18], [-6.03, 2.11, 37.85], [-7.63, 4.38, 37.85], [-6.05, 0.41, 37.85], [-7.62, 2.67, 37.85], [-8.43, 2.11, 36.52], [-5.23, 4.38, 36.52], [-8.45, 0.41, 36.52], [-5.22, 2.67, 36.52], [-6.03, 2.11, 35.19], [-7.63, 4.38, 35.19], [-6.05, 0.41, 35.19], [-7.62, 2.67, 35.19], [-8.44, 2.12, 33.88], [-5.23, 4.36, 33.91], [-8.44, 0.42, 33.85], [-5.23, 2.67, 33.84], [-6.06, 2.1, 32.53], [-7.65, 4.38, 32.55], [-6.04, 0.39, 32.47], [-7.62, 2.69, 32.56], [-8.43, 2.21, 31.17], [-5.05, 4.21, 31.46], [-8.44, 0.52, 31.17], [-5.22, 2.64, 31.16], [-6.1, 2.23, 29.75], [-7.55, 4.43, 30.04], [-6.47, 0.72, 29.19], [-7.48, 2.91, 30.04]], "relaxed_positions_A": [[-4.8, 2.03, 7.25], [-6.4, 1.09, 6.78], [-6.4, 0.0, 8.49], [-4.8, 3.43, 8.52], [-4.8, 2.26, 10.13], [-6.4, 1.13, 10.11], [-6.4, 0.0, 11.72], [-4.8, 3.4, 11.72], [-4.8, 2.26, 13.32], [-6.4, 1.13, 13.32], [-6.4, 0.0, 14.92], [-4.8, 3.4, 14.92], [-4.8, 2.26, 16.52], [-6.4, 1.13, 16.52], [-6.4, 0.0, 18.12], [-4.8, 3.4, 18.12], [-4.8, 2.26, 19.72], [-6.4, 1.13, 19.72], [-6.4, 0.0, 21.32], [-4.8, 3.4, 21.32], [-4.81, 2.27, 22.93], [-6.4, 1.13, 22.95], [-6.4, 0.01, 24.58], [-4.81, 3.39, 24.55], [-4.81, 2.26, 26.17], [-6.41, 1.15, 26.22], [-6.4, 0.06, 27.85], [-4.87, 3.32, 27.9], [-1.6, 2.03, 7.25], [-3.2, 1.09, 6.78], [-3.2, 0.0, 8.49], [-1.6, 3.43, 8.52], [-1.6, 2.26, 10.13], [-3.2, 1.13, 10.11], [-3.2, 0.0, 11.72], [-1.6, 3.4, 11.72], [-1.6, 2.26, 13.32], [-3.2, 1.13, 13.32], [-3.2, 0.0, 14.92], [-1.6, 3.4, 14.92], [-1.6, 2.26, 16.52], [-3.2, 1.13, 16.52], [-3.2, 0.0, 18.12], [-1.6, 3.4, 18.12], [-1.6, 2.26, 19.72], [-3.2, 1.13, 19.72], [-3.2, 0.0, 21.32], [-1.6, 3.4, 21.32], [-1.61, 2.26, 22.91], [-3.21, 1.14, 22.92], [-3.22, 4.52, 24.5], [-1.63, 3.39, 24.51], [-1.64, 2.23, 26.07], [-3.23, 1.09, 26.15], [-3.2, 4.19, 27.45], [-1.54, 3.26, 27.76], [-8.0, 2.03, 7.25], [-9.6, 1.09, 6.78], [-9.6, 0.0, 8.49], [-8.0, 3.43, 8.52], [-8.0, 2.26, 10.13], [-9.6, 1.13, 10.11], [0.0, 0.0, 11.72], [-8.0, 3.4, 11.72], [-8.0, 2.26, 13.32], [0.0, 1.13, 13.32], [0.0, 0.0, 14.92], [-8.0, 3.4, 14.92], [-8.0, 2.26, 16.52], [0.0, 1.13, 16.52], [0.0, 0.0, 18.12], [-8.0, 3.4, 18.12], [-8.0, 2.26, 19.72], [0.0, 1.13, 19.72], [0.0, 0.0, 21.32], [-8.0, 3.4, 21.32], [-8.0, 2.27, 22.92], [-9.61, 1.13, 22.92], [-9.61, 4.51, 24.51], [-8.0, 3.4, 24.52], [-8.0, 2.26, 26.11], [-0.02, 1.19, 26.08], [-0.03, 4.33, 27.31], [-8.04, 3.46, 27.65], [-3.78, 1.97, 44.35], [-0.21, 4.23, 44.34], [-3.66, 0.44, 44.52], [-0.33, 2.71, 44.52], [-1.21, 2.1, 43.31], [-2.78, 4.36, 43.31], [-1.21, 0.39, 43.28], [-2.78, 2.65, 43.28], [-3.6, 2.09, 41.91], [-0.39, 4.35, 41.9], [-3.6, 0.38, 41.92], [-0.39, 2.65, 41.92], [-1.19, 2.09, 40.6], [-2.79, 4.35, 40.6], [-1.21, 0.38, 40.6], [-2.78, 2.65, 40.6], [-3.59, 2.09, 39.27], [-0.39, 4.35, 39.27], [-3.61, 0.38, 39.27], [-0.38, 2.65, 39.27], [-1.19, 2.09, 37.94], [-2.79, 4.35, 37.94], [-1.21, 0.38, 37.94], [-2.78, 2.65, 37.94], [-3.59, 2.09, 36.61], [-0.39, 4.35, 36.61], [-3.61, 0.38, 36.61], [-0.38, 2.65, 36.61], [-1.19, 2.09, 35.28], [-2.79, 4.35, 35.28], [-1.21, 0.38, 35.28], [-2.78, 2.65, 35.28], [-3.59, 2.09, 33.97], [-0.38, 4.36, 33.95], [-3.61, 0.38, 33.96], [-0.37, 2.65, 33.96], [-1.16, 2.11, 32.6], [-2.74, 4.34, 32.69], [-1.19, 0.4, 32.64], [-2.77, 2.64, 32.69], [-3.58, 2.07, 31.31], [-0.37, 4.4, 31.22], [-3.62, 0.36, 31.31], [-0.34, 2.7, 31.24], [-1.34, 2.06, 30.01], [-2.61, 4.24, 30.24], [-1.28, 0.49, 30.07], [-2.74, 2.72, 30.19], [-8.58, 1.97, 44.35], [-5.01, 4.23, 44.34], [-8.46, 0.44, 44.52], [-5.13, 2.71, 44.52], [-6.01, 2.1, 43.31], [-7.58, 4.36, 43.31], [-6.01, 0.39, 43.28], [-7.58, 2.65, 43.28], [-8.4, 2.09, 41.91], [-5.19, 4.35, 41.9], [-8.41, 0.38, 41.92], [-5.19, 2.65, 41.92], [-5.99, 2.09, 40.6], [-7.59, 4.35, 40.6], [-6.01, 0.38, 40.6], [-7.59, 2.65, 40.6], [-8.4, 2.09, 39.27], [-5.19, 4.35, 39.27], [-8.41, 0.38, 39.27], [-5.18, 2.65, 39.27], [-5.99, 2.09, 37.94], [-7.59, 4.35, 37.94], [-6.01, 0.38, 37.94], [-7.59, 2.65, 37.94], [-8.4, 2.09, 36.61], [-5.19, 4.35, 36.61], [-8.41, 0.38, 36.61], [-5.18, 2.65, 36.61], [-5.99, 2.09, 35.28], [-7.59, 4.35, 35.28], [-6.01, 0.38, 35.28], [-7.59, 2.65, 35.28], [-8.39, 2.09, 33.96], [-5.19, 4.34, 33.98], [-8.39, 0.39, 33.95], [-5.18, 2.64, 33.95], [-6.01, 2.08, 32.6], [-7.61, 4.34, 32.61], [-5.99, 0.35, 32.57], [-7.57, 2.65, 32.68], [-8.36, 2.17, 31.26], [-5.02, 4.18, 31.5], [-8.39, 0.47, 31.25], [-5.14, 2.6, 31.28], [-6.06, 2.18, 29.8], [-7.53, 4.37, 30.06], [-6.43, 0.68, 29.26], [-7.39, 2.86, 30.22]], "largest_force_eV_per_A": 0.058}, "run_times": ["structure search with the learned potential PET-MAD and D3 (180 atoms): 660 s on 16 vCPUs (AMD EPYC).", "r²SCAN+rVV10 potentials and edges of a bulk crystal in our DFT code, 2 runs (2 to 4 atoms): 3 to 6 s each on 16 vCPUs (AMD EPYC, Intel Xeon).", "HSE06 band edges of a bulk crystal in our DFT code, 2 runs (2 to 4 atoms): 4 to 7 s each on 16 vCPUs (AMD EPYC, Intel Xeon).", "r²SCAN+rVV10 relaxation of a slab in our DFT code, 3 runs (84 to 180 atoms): 45 to 289 s each on 16 vCPUs (AMD EPYC).", "r²SCAN+rVV10 single point of a slab in our DFT code, 3 runs (84 to 180 atoms): 31 to 85 s each on 16 vCPUs (AMD EPYC, Intel Xeon)."]}